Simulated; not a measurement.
{"material": "amorphous Al₄₅Si₃₉Mg₈Sc₈ oxide", "family": "silicate, aluminate and oxynitride glasses", "design": {"Al": 45, "Mg": 8, "Sr": 0, "La": 0, "Y": 0, "Sc": 8, "Ta": 0, "Ti": 0, "nitrogen": 0}, "nominal_atomic_percent": {"Al": 16.95, "Si": 14.69, "Mg": 3.01, "Sc": 3.01, "O": 62.34}, "method": "One small cell of this glass, which a learned potential quenched from the melt. r²SCAN in the DFT code relaxed the atoms without spin, in a cell whose volume the potential had set, and HSE06 was run on the result. A gap lies between a cell's highest filled and lowest empty levels at Γ, so tail and defect states count. The formation energy is from the elements' crystals and O₂ and N₂ molecules, with no correction. The quench is many orders of magnitude faster than any real melt's, and the glass has no hydrogen or pores, so a deposited film may be denser or lighter. This composition may crystallise or unmix when it is really melted.", "check_against_measurements": "None of these values has been checked against measurements.", "atoms_in_the_cell": {"Al": 13, "Mg": 2, "O": 50, "Sc": 3, "Si": 12}, "shows_crystalline_order": false, "formation_energy_ev_per_atom": -3.097, "r2scan_gap_ev": 4.868, "hse06_gap_ev": 6.084, "relaxation": {"converged": true, "steps": 5, "energy_change_ev": -0.075, "largest_force_left_ev_per_angstrom": 0.041}, "structure_from_the_learned_potential": {"cubic_cell_side_angstrom": 10.127, "positions_angstrom": {"Al": [[0.795, 4.404, 5.444], [3.195, 5.928, 6.059], [3.553, 8.758, 2.82], [6.145, 0.927, 1.492], [4.318, 3.504, 1.201], [0.773, 1.71, 7.115], [7.479, 1.782, 3.913], [2.643, 10.073, 9.998], [6.999, 7.936, 6.6], [5.32, 0.014, 8.087], [5.593, 10.102, 4.737], [1.385, 2.879, 9.695], [3.382, 1.65, 3.127]], "Mg": [[8.338, 6.072, 0.187], [5.068, 6.478, 1.077]], "O": [[6.613, 1.456, 5.452], [6.539, 0.447, 3.183], [0.113, 2.302, 8.6], [8.034, 4.7, 1.483], [2.523, 4.162, 6.087], [1.658, 1.292, 3.398], [2.01, 7.988, 3.223], [7.383, 1.996, 0.944], [9.63, 4.937, 6.432], [2.462, 1.632, 10.12], [5.984, 9.799, 0.245], [3.659, 9.741, 8.596], [6.732, 7.211, 0.274], [4.629, 1.846, 1.779], [8.209, 9.164, 6.337], [7.402, 6.291, 6.899], [0.12, 8.179, 5.066], [2.772, 3.524, 2.113], [3.295, 6.459, 0.183], [1.588, 5.939, 4.928], [4.41, 4.22, 9.738], [2.668, 7.903, 5.814], [1.197, 5.712, 2.036], [4.791, 10.02, 6.355], [10.027, 7.92, 7.76], [0.669, 10.121, 6.72], [4.029, 10.115, 3.767], [3.847, 2.468, 4.565], [7.114, 3.42, 3.621], [4.876, 3.127, 6.794], [4.803, 7.507, 2.808], [0.593, 3.714, 3.616], [8.472, 9.107, 9.589], [2.574, 1.69, 6.854], [5.422, 4.686, 1.948], [9.966, 7.114, 0.17], [6.863, 6.071, 3.531], [4.576, 6.014, 5.009], [6.295, 8.607, 8.153], [9.143, 1.41, 3.722], [1.1, 9.209, 9.732], [6.102, 8.209, 5.012], [6.336, 1.426, 8.085], [8.377, 4.76, 8.868], [3.557, 5.999, 7.748], [0.375, 3.322, 1.008], [1.902, 4.438, 9.15], [0.421, 2.533, 5.613], [3.108, 9.073, 1.206], [7.452, 3.552, 6.8]], "Sc": [[2.884, 9.689, 6.75], [1.704, 7.347, 1.09], [8.588, 3.15, 0.072]], "Si": [[1.258, 4.147, 2.137], [6.342, 2.403, 6.803], [3.481, 2.838, 6.06], [0.416, 2.063, 4.011], [9.916, 8.395, 9.315], [5.58, 6.88, 4.13], [1.523, 7.518, 4.683], [6.905, 8.654, 9.709], [6.915, 4.66, 2.659], [8.236, 4.932, 7.228], [3.286, 5.263, 9.143], [9.76, 8.87, 6.45]]}}, "structure_relaxed_by_dft": {"cubic_cell_side_angstrom": 10.127, "positions_angstrom": {"Al": [[0.802, 4.392, 5.445], [3.203, 5.93, 6.066], [3.546, 8.764, 2.817], [6.16, 0.932, 1.488], [4.323, 3.51, 1.196], [0.754, 1.698, 7.109], [7.486, 1.79, 3.914], [2.628, 10.087, 9.996], [6.998, 7.916, 6.598], [5.311, 0.009, 8.094], [5.594, 10.113, 4.729], [1.391, 2.865, 9.679], [3.373, 1.677, 3.131]], "Mg": [[8.351, 6.075, 0.202], [5.056, 6.468, 1.043]], "O": [[6.609, 1.456, 5.45], [6.548, 0.452, 3.18], [0.119, 2.271, 8.608], [8.036, 4.709, 1.501], [2.523, 4.158, 6.122], [1.658, 1.28, 3.404], [2.001, 7.984, 3.213], [7.392, 1.996, 0.932], [9.643, 4.931, 6.445], [2.509, 1.652, 10.107], [5.982, 9.803, 0.225], [3.642, 9.748, 8.579], [6.738, 7.209, 0.261], [4.646, 1.853, 1.79], [8.206, 9.149, 6.334], [7.427, 6.287, 6.92], [0.101, 8.142, 5.06], [2.783, 3.518, 2.122], [3.248, 6.478, 0.183], [1.605, 5.933, 4.937], [4.418, 4.281, 9.758], [2.67, 7.921, 5.796], [1.179, 5.695, 2.017], [4.796, 10.03, 6.356], [10.034, 7.925, 7.751], [0.652, 10.118, 6.676], [4.025, 10.119, 3.771], [3.844, 2.484, 4.572], [7.111, 3.425, 3.632], [4.867, 3.105, 6.82], [4.8, 7.514, 2.807], [0.603, 3.709, 3.615], [8.463, 9.097, 9.556], [2.561, 1.685, 6.852], [5.425, 4.692, 1.96], [9.978, 7.123, 0.149], [6.862, 6.078, 3.538], [4.585, 6.007, 5.014], [6.277, 8.599, 8.142], [9.147, 1.409, 3.712], [1.087, 9.239, 9.73], [6.084, 8.207, 5.023], [6.334, 1.412, 8.089], [8.407, 4.756, 8.884], [3.561, 6.016, 7.756], [0.394, 3.294, 1.011], [1.901, 4.429, 9.144], [0.41, 2.535, 5.612], [3.106, 9.076, 1.2], [7.453, 3.544, 6.816]], "Sc": [[2.893, 9.722, 6.725], [1.675, 7.338, 1.1], [8.604, 3.16, 0.112]], "Si": [[1.267, 4.134, 2.133], [6.334, 2.397, 6.813], [3.477, 2.833, 6.069], [0.416, 2.059, 4.016], [9.919, 8.405, 9.299], [5.574, 6.882, 4.127], [1.528, 7.517, 4.685], [6.902, 8.648, 9.693], [6.908, 4.663, 2.676], [8.25, 4.918, 7.25], [3.269, 5.271, 9.149], [9.755, 8.855, 6.437]]}}, "run_times": ["a learned potential's quench at 7 K/ps in LAMMPS, 4 melts to a run, 4 runs (401 atoms): 3,030 to 3,356 s each on 4 vCPUs (Intel Xeon).", "a learned potential's quench of 6 small cells in LAMMPS (80 atoms): 267 s on 4 vCPUs (AMD EPYC).", "r²SCAN relaxation, 6 runs (79 to 82 atoms): 19 to 93 s each on 16 vCPUs (AMD EPYC, Intel Xeon).", "r²SCAN single point, 6 runs (79 to 82 atoms): 5 to 14 s each on 16 vCPUs (AMD EPYC, Intel Xeon).", "HSE06 single point, 6 runs (79 to 82 atoms): 9 to 49 s each on 16 vCPUs (AMD EPYC, Intel Xeon)."]}